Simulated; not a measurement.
{"formula": "FrGa3", "space_group": "I-4m2", "property": "Bader charges", "method": {"name": "r²SCAN, with Bader's analysis of the density", "program": "our DFT code", "known_error": "In our tests on over 100 crystals, our DFT code's and VASP's mean charges of an element differed by 0.01 e in the median, and by about 0.3 e at most, in perchlorates, where our DFT code's match a calculation with all the electrons."}, "notes": ["Sites are numbered by element in the order of the structure's list, and are given only where an element's atoms differ by 0.05 e or more.", "A Bader charge is not an oxidation state: in a salt it's usually smaller, and in an alloy it also counts how the atoms share the space.", "Our own script averages the atoms' charges, and gives any maximum of the density on a bond between two like atoms of a non-metal or metalloid to those atoms.", "The values leave out spin–orbit coupling.", "The remaining notes are on the crystal's structure and ground state.", "Nearly all the compounds of Fr from which the hull is built are copies of like elements' compounds, so a missing competing phase is likelier than usual."], "caution": "The crystal's structure or ground state is in some doubt; see the notes after the results.", "structure": {"cell": {"a": 6.473, "c": 15.465}, "sites": [["Fr", "2a", 0, 0, 0], ["Fr", "4f", 0, 0.5, 0.1278], ["Ga", "2b", 0, 0, 0.5], ["Ga", "8i", 0.2101, 0, 0.2263], ["Ga", "8i", 0.3086, 0, 0.388]], "relaxed_in": "r²SCAN", "starting_structure": "a guess, made by putting other elements into another crystal's structure, with its cell estimated from like compounds, by learned potentials and a fit to DFT's volumes"}, "values": {"mean_charges_e": {"Fr": 0.67, "Ga": -0.22}, "charges_of_unlike_sites_e": {"Ga1": -0.14, "Ga2": -0.21, "Ga3": -0.25}, "mean_basin_volumes_Å3": {"Fr": 36.6, "Ga": 23.8}}, "ground_state": {"method": "r²SCAN", "program": "our DFT code", "energy_above_hull_meV_per_atom": 0, "magnetic_order": "none"}, "notes_on_the_results": {"notes": ["The remaining notes are on the crystal's structure and ground state.", "In r²SCAN, a gap as narrow as this crystal's is often half the real one, or less."]}, "run_times": {"this_property": ["Our DFT code, r²SCAN single point with Bader charges (12 atoms, 147 k-points): 43 s on 4 vCPUs (Intel Xeon)."]}}